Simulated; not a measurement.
{"material": "amorphous Al₃₆Si₃₆Mg₂₈ oxide", "family": "silicate, aluminate and oxynitride glasses", "design": {"Al": 36, "Mg": 28, "Sr": 0, "La": 0, "Y": 0, "Sc": 0, "Ta": 0, "Ti": 0, "nitrogen": 0}, "nominal_atomic_percent": {"Al": 14.17, "Si": 14.17, "Mg": 11.02, "O": 60.63}, "method": "One small cell of this glass, which a learned potential quenched from the melt. r²SCAN in the DFT code relaxed the atoms without spin, in a cell whose volume the potential had set, and HSE06 was run on the result. A gap lies between a cell's highest filled and lowest empty levels at Γ, so tail and defect states count. The formation energy is from the elements' crystals and O₂ and N₂ molecules, with no correction. The quench is many orders of magnitude faster than any real melt's, and the glass has no hydrogen or pores, so a deposited film may be denser or lighter. This composition may crystallise or unmix when it is really melted.", "check_against_measurements": "None of these values has been checked against measurements.", "atoms_in_the_cell": {"Al": 12, "Mg": 9, "O": 51, "Si": 12}, "shows_crystalline_order": false, "formation_energy_ev_per_atom": -2.977, "r2scan_gap_ev": 4.025, "hse06_gap_ev": 5.12, "relaxation": {"converged": true, "steps": 5, "energy_change_ev": -0.079, "largest_force_left_ev_per_angstrom": 0.054}, "structure_from_the_learned_potential": {"cubic_cell_side_angstrom": 10.213, "positions_angstrom": {"Al": [[4.193, 9.924, 7.32], [8.026, 4.807, 2.479], [0.868, 8.587, 0.721], [2.057, 9.874, 4.628], [4.187, 5.687, 6.646], [9.751, 4.222, 10.025], [1.518, 8.754, 8.115], [2.223, 0.931, 1.607], [6.623, 8.078, 6.512], [5.494, 1.051, 1.301], [8.766, 4.008, 5.66], [3.963, 9.063, 0.103]], "Mg": [[8.888, 7.318, 8.907], [1.52, 6.129, 8.397], [0.752, 1.281, 9.104], [6.524, 7.682, 1.466], [1.118, 6.649, 5.099], [0.546, 3.253, 2.405], [2.642, 3.6, 10.088], [9.76, 8.718, 6.288], [4.538, 8.221, 4.75]], "O": [[4.731, 2.652, 1.228], [2.588, 8.172, 1.098], [4.054, 3.992, 7.007], [1.73, 2.538, 1.153], [7.171, 1.639, 0.824], [0.667, 7.725, 9.395], [0.343, 10.205, 5.198], [8.207, 7.935, 7.16], [4.195, 4.928, 0.33], [5.625, 9.921, 10.172], [3.136, 5.764, 5.139], [5.849, 9.17, 7.759], [6.991, 3.193, 8.876], [2.191, 0.697, 3.305], [9.613, 7.548, 4.528], [2.383, 2.435, 8.559], [0.37, 4.601, 5.642], [3.383, 9.489, 5.811], [6.584, 4.69, 1.475], [1.034, 0.079, 0.526], [1.109, 4.719, 9.554], [2.021, 3.88, 3.748], [5.309, 6.952, 6.154], [4.538, 4.532, 3.064], [9.432, 4.304, 1.529], [3.195, 9.185, 8.644], [8.223, 4.156, 4.045], [4.362, 1.401, 7.221], [2.492, 6.074, 2.613], [7.709, 0.59, 8.721], [4.61, 7.755, 2.824], [3.763, 0.301, 1.096], [10.138, 7.964, 1.97], [7.556, 8.308, 9.898], [5.904, 0.461, 2.933], [2.246, 8.209, 3.904], [2.181, 2.459, 5.98], [9.218, 2.339, 6.227], [1.201, 7.48, 6.885], [0.22, 2.333, 4.125], [7.977, 6.572, 2.507], [9.374, 2.503, 9.578], [6.005, 5.631, 8.655], [8.595, 5.327, 9.184], [0.444, 10.028, 7.819], [8.165, 0.749, 4.436], [7.705, 4.732, 6.81], [7.839, 8.937, 2.846], [6.384, 9.076, 5.034], [4.906, 7.459, 0.061], [3.521, 6.23, 8.285]], "Si": [[6.8, 9.515, 9.124], [3.019, 7.624, 2.577], [1.201, 3.315, 5.062], [8.99, 7.735, 3.05], [4.669, 6.094, 9.461], [7.311, 4.682, 8.348], [5.099, 4.151, 1.56], [9.539, 1.276, 5.067], [3.295, 2.591, 7.229], [7.801, 1.973, 9.618], [3.158, 5.044, 3.667], [7.026, 9.988, 3.816]]}}, "structure_relaxed_by_dft": {"cubic_cell_side_angstrom": 10.213, "positions_angstrom": {"Al": [[4.197, 9.91, 7.324], [8.026, 4.809, 2.479], [0.864, 8.578, 0.724], [2.062, 9.881, 4.624], [4.227, 5.668, 6.636], [9.76, 4.222, 10.042], [1.508, 8.765, 8.119], [2.199, 0.928, 1.602], [6.648, 8.069, 6.508], [5.47, 1.058, 1.306], [8.757, 3.997, 5.656], [3.956, 9.076, 0.105]], "Mg": [[8.869, 7.316, 8.92], [1.535, 6.138, 8.415], [0.722, 1.282, 9.096], [6.517, 7.72, 1.474], [1.114, 6.672, 5.078], [0.545, 3.25, 2.417], [2.645, 3.577, 10.099], [9.762, 8.754, 6.312], [4.57, 8.241, 4.737]], "O": [[4.684, 2.657, 1.229], [2.585, 8.173, 1.117], [4.072, 3.985, 7.029], [1.705, 2.535, 1.154], [7.137, 1.671, 0.831], [0.663, 7.729, 9.387], [0.339, 0.002, 5.192], [8.226, 7.933, 7.168], [4.208, 4.928, 0.312], [5.619, 9.917, 10.179], [3.165, 5.752, 5.135], [5.85, 9.146, 7.759], [6.98, 3.194, 8.871], [2.199, 0.682, 3.293], [9.588, 7.555, 4.52], [2.395, 2.41, 8.573], [0.374, 4.598, 5.619], [3.385, 9.475, 5.815], [6.603, 4.646, 1.451], [1.035, 0.065, 0.502], [1.119, 4.721, 9.557], [2.064, 3.857, 3.748], [5.331, 6.948, 6.129], [4.56, 4.565, 3.038], [9.448, 4.326, 1.545], [3.182, 9.19, 8.653], [8.217, 4.171, 4.047], [4.378, 1.386, 7.236], [2.466, 6.063, 2.63], [7.704, 0.582, 8.749], [4.598, 7.757, 2.822], [3.743, 0.309, 1.091], [10.114, 7.937, 1.954], [7.545, 8.305, 9.905], [5.878, 0.431, 2.932], [2.235, 8.196, 3.918], [2.193, 2.467, 5.999], [9.184, 2.328, 6.226], [1.195, 7.481, 6.886], [0.227, 2.358, 4.135], [7.94, 6.578, 2.499], [9.357, 2.507, 9.603], [6.028, 5.651, 8.65], [8.599, 5.326, 9.2], [0.433, 10.026, 7.81], [8.177, 0.768, 4.389], [7.719, 4.753, 6.814], [7.827, 8.943, 2.821], [6.419, 9.08, 5.032], [4.903, 7.458, 0.07], [3.545, 6.235, 8.272]], "Si": [[6.79, 9.511, 9.132], [3.005, 7.613, 2.587], [1.232, 3.318, 5.064], [8.963, 7.733, 3.04], [4.684, 6.098, 9.453], [7.326, 4.679, 8.353], [5.111, 4.141, 1.539], [9.546, 1.289, 5.052], [3.308, 2.575, 7.249], [7.785, 1.979, 9.628], [3.177, 5.037, 3.665], [7.031, 9.998, 3.8]]}}, "run_times": ["a learned potential's quench at 7 K/ps in LAMMPS, 4 melts to a run, 4 runs (396 to 404 atoms): 3,325 to 3,440 s each on 4 vCPUs (AMD EPYC, Intel Xeon).", "a learned potential's quench of 6 small cells in LAMMPS (81 atoms): 162 s on 4 vCPUs (AMD EPYC).", "r²SCAN relaxation, 6 runs (76 to 84 atoms): 11 to 48 s each on 16 vCPUs (AMD EPYC, Intel Xeon).", "r²SCAN single point, 6 runs (76 to 84 atoms): 5 to 7 s each on 16 vCPUs (AMD EPYC, Intel Xeon).", "HSE06 single point, 6 runs (76 to 84 atoms): 14 to 32 s each on 16 vCPUs (AMD EPYC, Intel Xeon)."]}